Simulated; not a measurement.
{"series": "Clusters of 4 atoms on fluorinated α-Al₂O₃(0001), with 15.3 bridging F per nm²", "what_changes": "the metal", "about": "These values are gathered from the members' own records, and the series may have further members that aren't given here. A pair of members is compared in the methods that have both. The methods disagree on it if two put it in opposite orders, each by more than any stated margin, and it's otherwise too close to tell if one is within that margin. Signs are counted likewise. A percentage is null where the mean size is within the margin. Agreement between methods doesn't show that they're right.", "quantities": [{"quantity": "heaped less flat, for the whole cluster (positive if flat is lower), in eV", "methods_and_checks": ["Slab DFT in our DFT code, on the lowest flat and heaped clusters that a search with learned potentials and DFT found. Each semilocal method relaxed those, and any hybrid's or VASP's values are single points. A positive binding is a gain. One that breaks or much stretches a bond of the slab counts as reacted, and is used only where no other was found, or where most clusters react. A cluster is heaped if an atom sits on top of others, or stands over 1.2 Å above one and clearly further from the slab, so an upright one counts. Any other is called flat, and can be tilted, puckered or even three-dimensional. Either may be a saddle. This method missed our own marks against measurements. In r²SCAN+rVV10, dimers' binding on metals had a median error of 47% (0.09 eV; always guessing the measured median gives 34%), too strong in 6 of 14, with the right sign in 10 of 11 changes over 0.1 eV. Lone atoms' binding, nearly all on metals, had a median error of 26% (0.53 eV; always guessing the measured median gives 15%), too strong in 21 of 26, with the right sign in 48 of 62 changes over 0.1 eV. Whether the flat cluster of six is the lower gave the observed wetting in 50 of 59 pairs, and wrongly said 'wets' in 9 and 'does not wet' in 0, while guessing that metals alone are wetted gets 50. No nitride, silica or passivated face was among these. The search can miss a form's lowest cluster, and the slab, its mesh or a sheet's cell can be too small. A search of twice the effort from another seed, on 25 random pairs whose surface mostly stays intact, ended over 0.1 eV lower for 8 of 129 structures and as much higher for 1 (by at most 1.2 eV, or 11% of that one's binding against free atoms). It found 6 forms that the first hadn't, and missed 3. With a denser mesh (and a metal one layer thicker) or a wider sheet, the binding per atom of 12 clusters of four against free atoms moved by at most 0.09 eV (2%). Heaped less flat moved by at most 0.11 eV (10% of its mean size), but for one case whose new search missed the lowest heap, by 2.0 eV."], "members": [{"member": "Cu", "r²SCAN+rVV10": -0.12, "PBEsol": -0.1, "rev-vdW-DF2": -0.05, "HSE06+D3(BJ)": -0.02}, {"member": "Ir", "note": "Its own record lists doubts.", "r²SCAN+rVV10": 0.05, "PBEsol": -0.17, "rev-vdW-DF2": -0.06, "HSE06+D3(BJ)": 0.03}, {"member": "Mo", "note": "Its flat form's atoms differ in height by 1.0 Å, so that form isn't a level layer.", "r²SCAN+rVV10": -0.03, "rev-vdW-DF2": -0.37, "HSE06+D3(BJ)": 0.2}, {"member": "Rh", "r²SCAN+rVV10": -0.48, "PBEsol": -0.04, "rev-vdW-DF2": 0.02, "HSE06+D3(BJ)": -0.48}, {"member": "Ru", "r²SCAN+rVV10": -0.15, "PBEsol": -0.1, "rev-vdW-DF2": -0.05, "HSE06+D3(BJ)": 0.06}, {"member": "W", "note": "Its flat form's atoms differ in height by 1.2 Å, so that form isn't a level layer.", "r²SCAN+rVV10": -0.3, "PBEsol": -0.17, "rev-vdW-DF2": -0.1, "HSE06+D3(BJ)": -0.22}], "agreement": {"margin": 0.05, "all methods": {"on_each_member's_sign": {"agree": 1, "disagree": 2, "too_close_to_tell": 3}, "on_each_pair's_order": {"agree": 0, "disagree": 11, "too_close_to_tell": 4}}, "rev-vdW-DF2 against r²SCAN+rVV10": {"on_each_member's_sign": {"agree": 1, "disagree": 0, "too_close_to_tell": 5}, "on_each_pair's_order": {"agree": 1, "disagree": 8, "too_close_to_tell": 6}, "mean_difference": 0.07, "mean_absolute_difference_as_percent_of_the_mean_size": 116.8, "mean_absolute_difference_in_changes_between_members_as_percent_of_their_mean_size": 147.9}, "HSE06+D3(BJ) against r²SCAN+rVV10": {"on_each_member's_sign": {"agree": 2, "disagree": 1, "too_close_to_tell": 3}, "on_each_pair's_order": {"agree": 11, "disagree": 1, "too_close_to_tell": 3}, "mean_difference": 0.1, "mean_absolute_difference_as_percent_of_the_mean_size": 56.6, "mean_absolute_difference_in_changes_between_members_as_percent_of_their_mean_size": 54.4}, "PBEsol against r²SCAN+rVV10": {"on_each_member's_sign": {"agree": 3, "disagree": 0, "too_close_to_tell": 2}, "on_each_pair's_order": {"agree": 2, "disagree": 6, "too_close_to_tell": 2}, "mean_difference": 0.084, "mean_absolute_difference_as_percent_of_the_mean_size": 78.2, "mean_absolute_difference_in_changes_between_members_as_percent_of_their_mean_size": 115.3}}}, {"quantity": "binding per atom, against lone adatoms, in eV", "methods_and_checks": ["Slab DFT in our DFT code, on the lowest flat and heaped clusters that a search with learned potentials and DFT found. Each semilocal method relaxed those, and any hybrid's or VASP's values are single points. A positive binding is a gain. One that breaks or much stretches a bond of the slab counts as reacted, and is used only where no other was found, or where most clusters react. A cluster is heaped if an atom sits on top of others, or stands over 1.2 Å above one and clearly further from the slab, so an upright one counts. Any other is called flat, and can be tilted, puckered or even three-dimensional. Either may be a saddle. This method missed our own marks against measurements. In r²SCAN+rVV10, dimers' binding on metals had a median error of 47% (0.09 eV; always guessing the measured median gives 34%), too strong in 6 of 14, with the right sign in 10 of 11 changes over 0.1 eV. Lone atoms' binding, nearly all on metals, had a median error of 26% (0.53 eV; always guessing the measured median gives 15%), too strong in 21 of 26, with the right sign in 48 of 62 changes over 0.1 eV. Whether the flat cluster of six is the lower gave the observed wetting in 50 of 59 pairs, and wrongly said 'wets' in 9 and 'does not wet' in 0, while guessing that metals alone are wetted gets 50. No nitride, silica or passivated face was among these. The search can miss a form's lowest cluster, and the slab, its mesh or a sheet's cell can be too small. A search of twice the effort from another seed, on 25 random pairs whose surface mostly stays intact, ended over 0.1 eV lower for 8 of 129 structures and as much higher for 1 (by at most 1.2 eV, or 11% of that one's binding against free atoms). It found 6 forms that the first hadn't, and missed 3. With a denser mesh (and a metal one layer thicker) or a wider sheet, the binding per atom of 12 clusters of four against free atoms moved by at most 0.09 eV (2%). Heaped less flat moved by at most 0.11 eV (10% of its mean size), but for one case whose new search missed the lowest heap, by 2.0 eV."], "members": [{"member": "Cu", "r²SCAN+rVV10": 1.69, "PBEsol": 1.8, "rev-vdW-DF2": 1.54, "HSE06+D3(BJ)": 1.28}, {"member": "Ir", "note": "Its own record lists doubts.", "r²SCAN+rVV10": 3.25, "PBEsol": 4.08, "rev-vdW-DF2": 3.61, "HSE06+D3(BJ)": 2.7}, {"member": "Mo", "note": "Its flat form's atoms differ in height by 1.0 Å, so that form isn't a level layer.", "r²SCAN+rVV10": 1.87, "PBEsol": 3.08, "rev-vdW-DF2": 2.82, "HSE06+D3(BJ)": 1.61}, {"member": "Rh", "r²SCAN+rVV10": 2.29, "PBEsol": 3.1, "rev-vdW-DF2": 2.7, "HSE06+D3(BJ)": 1.67}, {"member": "Ru", "r²SCAN+rVV10": 2.56, "PBEsol": 3.64, "rev-vdW-DF2": 3.21, "HSE06+D3(BJ)": 1.86}, {"member": "W", "note": "Its flat form's atoms differ in height by 1.2 Å, so that form isn't a level layer.", "r²SCAN+rVV10": 3.31, "PBEsol": 4.34, "rev-vdW-DF2": 4.07, "HSE06+D3(BJ)": 2.94}], "agreement": {"margin": 0.04, "all methods": {"on_each_member's_sign": {"agree": 6, "disagree": 0}, "on_each_pair's_order": {"agree": 14, "disagree": 1}}, "PBEsol against r²SCAN+rVV10": {"on_each_member's_sign": {"agree": 6, "disagree": 0}, "on_each_pair's_order": {"agree": 14, "disagree": 0, "too_close_to_tell": 1}, "mean_difference": 0.845, "mean_absolute_difference_as_percent_of_the_mean_size": 33.9, "mean_absolute_difference_in_changes_between_members_as_percent_of_their_mean_size": 52.0}, "rev-vdW-DF2 against r²SCAN+rVV10": {"on_each_member's_sign": {"agree": 6, "disagree": 0}, "on_each_pair's_order": {"agree": 14, "disagree": 1}, "mean_difference": 0.497, "mean_absolute_difference_as_percent_of_the_mean_size": 21.9, "mean_absolute_difference_in_changes_between_members_as_percent_of_their_mean_size": 55.5}, "HSE06+D3(BJ) against r²SCAN+rVV10": {"on_each_member's_sign": {"agree": 6, "disagree": 0}, "on_each_pair's_order": {"agree": 15, "disagree": 0}, "mean_difference": -0.485, "mean_absolute_difference_as_percent_of_the_mean_size": 19.4, "mean_absolute_difference_in_changes_between_members_as_percent_of_their_mean_size": 24.7}}}, {"quantity": "energy per atom over the bulk metal, in eV", "methods_and_checks": ["Slab DFT in our DFT code, on the lowest flat and heaped clusters that a search with learned potentials and DFT found. Each semilocal method relaxed those, and any hybrid's or VASP's values are single points. A positive binding is a gain. One that breaks or much stretches a bond of the slab counts as reacted, and is used only where no other was found, or where most clusters react. A cluster is heaped if an atom sits on top of others, or stands over 1.2 Å above one and clearly further from the slab, so an upright one counts. Any other is called flat, and can be tilted, puckered or even three-dimensional. Either may be a saddle. This method missed our own marks against measurements. In r²SCAN+rVV10, dimers' binding on metals had a median error of 47% (0.09 eV; always guessing the measured median gives 34%), too strong in 6 of 14, with the right sign in 10 of 11 changes over 0.1 eV. Lone atoms' binding, nearly all on metals, had a median error of 26% (0.53 eV; always guessing the measured median gives 15%), too strong in 21 of 26, with the right sign in 48 of 62 changes over 0.1 eV. Whether the flat cluster of six is the lower gave the observed wetting in 50 of 59 pairs, and wrongly said 'wets' in 9 and 'does not wet' in 0, while guessing that metals alone are wetted gets 50. No nitride, silica or passivated face was among these. The search can miss a form's lowest cluster, and the slab, its mesh or a sheet's cell can be too small. A search of twice the effort from another seed, on 25 random pairs whose surface mostly stays intact, ended over 0.1 eV lower for 8 of 129 structures and as much higher for 1 (by at most 1.2 eV, or 11% of that one's binding against free atoms). It found 6 forms that the first hadn't, and missed 3. With a denser mesh (and a metal one layer thicker) or a wider sheet, the binding per atom of 12 clusters of four against free atoms moved by at most 0.09 eV (2%). Heaped less flat moved by at most 0.11 eV (10% of its mean size), but for one case whose new search missed the lowest heap, by 2.0 eV."], "members": [{"member": "Cu", "r²SCAN+rVV10": 2.31, "PBEsol": 2.26, "rev-vdW-DF2": 1.96}, {"member": "Ir", "note": "Its own record lists doubts.", "r²SCAN+rVV10": 4.06, "PBEsol": 4.25, "rev-vdW-DF2": 3.93}, {"member": "Mo", "note": "Its flat form's atoms differ in height by 1.0 Å, so that form isn't a level layer.", "r²SCAN+rVV10": 3.97, "PBEsol": 4.03, "rev-vdW-DF2": 3.79}, {"member": "Rh", "r²SCAN+rVV10": 3.31, "PBEsol": 3.56, "rev-vdW-DF2": 3.28}, {"member": "Ru", "r²SCAN+rVV10": 3.94, "PBEsol": 4.11, "rev-vdW-DF2": 3.83}, {"member": "W", "note": "Its flat form's atoms differ in height by 1.2 Å, so that form isn't a level layer.", "r²SCAN+rVV10": 4.87, "PBEsol": 4.79, "rev-vdW-DF2": 4.51}], "agreement": {"margin": 0.04, "all methods": {"on_each_member's_sign": {"agree": 6, "disagree": 0}, "on_each_pair's_order": {"agree": 14, "disagree": 0, "too_close_to_tell": 1}}, "PBEsol against r²SCAN+rVV10": {"on_each_member's_sign": {"agree": 6, "disagree": 0}, "on_each_pair's_order": {"agree": 14, "disagree": 0, "too_close_to_tell": 1}, "mean_difference": 0.09, "mean_absolute_difference_as_percent_of_the_mean_size": 3.6, "mean_absolute_difference_in_changes_between_members_as_percent_of_their_mean_size": 16.4}, "rev-vdW-DF2 against r²SCAN+rVV10": {"on_each_member's_sign": {"agree": 6, "disagree": 0}, "on_each_pair's_order": {"agree": 14, "disagree": 0, "too_close_to_tell": 1}, "mean_difference": -0.193, "mean_absolute_difference_as_percent_of_the_mean_size": 5.2, "mean_absolute_difference_in_changes_between_members_as_percent_of_their_mean_size": 16.0}}}]}